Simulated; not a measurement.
{"series": "Thermal ALD on Mo(110) with Al(CH3)3", "what_changes": "the metal's precursor", "about": "These values are gathered from the members' own records, and the series may have further members that aren't given here. A pair of members is compared in the methods that have both. The methods disagree on it if two put it in opposite orders, each by more than any stated margin, and it's otherwise too close to tell if one is within that margin. Signs are counted likewise. A percentage is null where the mean size is within the margin. Agreement between methods doesn't show that they're right.", "quantities": [{"quantity": "the lowest temperature at which the film grows, limited or not, in K", "methods_and_checks": ["Our own mean-field simulations of thermal ALD on one face of the film, every 25 °C from 50 to 650 °C, with rate constants from plane-wave DFT: rev-vdW-DF2's structures and vibrations, and each functional's single points. Doses are 10 Pa of the precursor for 2 s and 100 Pa of each co-reactant for 10 s. optB88-vdW is close kin to rev-vdW-DF2, and RPBE has no dispersion, which can give a molecule a false barrier to landing. The model has only the film's own surface and buries free carbon only where a quantity says so, so it can miss the decomposition that ends a real window. It assumes that by-products never return, so that an uphill cycle can run, that a dose of Si or B limits itself, and that just one layer of a compound film can react in a cycle, and mixes freely. It also assumes that H and a co-reactant's own species don't crowd the precursor's, though in DFT's layers they do. Many windows rest on that, so a note gives rev-vdW-DF2's value with shared crowding where it differs. Each cycle has its own list of steps, whose choice can change a carbon-bearing precursor's growth hundreds of times, and decide whether there is any. A full layer can jam, since a step's products need their whole size in it, which can give a false lack of growth. Growth can be very sensitive to those sizes: making one residue 7% smaller cut one cycle's a hundredfold, and giving fragments that differ only in H their own sizes, in place of one, moved some onsets by over 200 K, in several functionals alike. Growth counts as the film's where it's near its composition, the precursor doesn't go on depositing with its residues, and no one foreign solid stays favoured, with over one atom a nm² of its foreign elements on the face, through all the doses (in unlimited growth, the precursor's) of the last cycle, or of most of the last ones where they swing. One usually is after some dose, so a real film may be impure. Growth doesn't count as self-limited where a longer dose of the precursor, or of a co-reactant with Al or Zn, was found to raise the deposit steeply, to several layers. All four functionals put every checked deposition from a halide, a carbonyl or RuO4 too far uphill, by about half of its enthalpy's mean size, so a lack of growth, or etching, may be false even where they agree. This model missed our pass mark against published processes (70% of each outcome right, and temperatures within 50 K, better than guessing their median and 75% in order). So did an earlier version, whose cases guided its changes. It ran at its own doses, on flat faces, and is fitted to no case, but wasn't built blind to any. Growth counted, self-limited or not, at any temperature that the paper tried, unless one foreign solid stayed favoured. The figures are rev-vdW-DF2's. Its new cases are too few for a pass. Of 6 processes that grew the metal, it grew it in 3, but all of those are just old cases with one more dose. In 6 that grew an oxide or a nitride, it grew no metal, but nothing else either. For 7 precursors, its temperatures of decomposition were a mean 219 K from the published ones (42% of the absolute temperature; +162 K with its sign), or 120 K (23%; +40 K) if their carbon can become graphite, against 85 K for guessing their median. Many of the published ones are only upper bounds, and one is disputed. On the old cases, which are no test of the changes, it grew the metal in 19 of the 24 that did (RPBE in 4, and rev-vdW-DF2 in 2 if every adsorbate crowds every other), and wrongly in 3 of the 11 that didn't. It was off by 78 K (16%; +58 K) in 18 lowest reported temperatures of growth, against 47 K for guessing, and by 267 K (50%; +255 K) in 8 of decomposition, or 126 K (24%; +37 K) with graphite, against 86 K. Temperatures outside 50 to 650 °C count as those ends, and without graphite 9 of the 15 precursors didn't decompose below 650 °C. Most of the processes that grew the metal burn the ligands of Ru, Rh or Ir, and none confirms the model's growth from a chloride, or of a silicide or an aluminide. The model also missed our pass mark on published processes for Co, Cu, Ni, Pt, W and four nitrides, with no silicide or aluminide among them. They were listed beforehand, but the model was then changed after runs on closely related cycles, and a few weren't calculated. In rev-vdW-DF2 it grew the metal in 13 of 15 that did (7 if every adsorbate crowds every other, and 4 in RPBE), though two of those were only a Cu precursor's own decomposition. The count stayed at 13 until more of nitrogen's steps were added, which made it 14, but that came after these results had been seen, so the gain is no test. It grew the metal in just 2 of 12 more that had been set aside as poorer tests. It grew a conducting nitride in 2 of 10 that did, and only from 450 °C. Of 28 that gave an oxide, another nitride or nothing, it wrongly grew the conductor in 11 (4 with that crowding), and nothing in 14. With O₂ or O₃ as the only co-reactant, all 12 processes of Co, Cu, Ni and W really gave oxides, but it gave the metal in 7. It was off by a mean 122 K (23% of the absolute temperature; +89 K with its sign) in 11 lowest reported temperatures of growth, most of all on the nitrides, against 79 K for guessing their median. In 11 temperatures of decomposition, many only bounds and none on Cu or Ni, it was off by 264 K (51%; +264 K), or 135 K (26%; +84 K) with graphite, against 66 K. Those figures count as 650 °C the 2 that didn't grow below that, and the 7 that didn't decompose (1 with graphite)."], "members": [{"member": "Mo((CH3)3CN)2(N(CH3)2)2", "note": "None up to 923 K in rev-vdW-DF2, r²SCAN+rVV10, optB88-vdW and RPBE. The precursor's carbon has no sink in the model's main runs, so any that stays shuts the face, and limits the growth by assumption. A lack of deposition by the precursor alone, or a window's upper end, is therefore no sign that it's stable. In the other limit, if its carbon can also become graphite with no barrier, which may be too easy, the precursor alone first goes on depositing at 550 °C in rev-vdW-DF2. Only bare C atoms and chains become graphite, so any other fragments can jam the face, and delay that by over 100 K. Near or below the simulated amounts of C*, DFT's layers rebuild the face or react, so their saturation is unsure, and a real face may go on reacting."}, {"member": "Mo((CH3)3CN)2Cl2", "note": "None up to 923 K in rev-vdW-DF2, r²SCAN+rVV10, optB88-vdW and RPBE. The precursor's carbon has no sink in the model's main runs, so any that stays shuts the face, and limits the growth by assumption. A lack of deposition by the precursor alone, or a window's upper end, is therefore no sign that it's stable. In the other limit, if its carbon can also become graphite with no barrier, which may be too easy, the precursor alone first goes on depositing at 625 °C in rev-vdW-DF2. Only bare C atoms and chains become graphite, so any other fragments can jam the face, and delay that by over 100 K. Near or below the simulated amounts of C*, DFT's layers rebuild the face or react, so their saturation is unsure, and a real face may go on reacting."}, {"member": "Mo(N(CH3)2)4", "note": "None up to 923 K in rev-vdW-DF2, r²SCAN+rVV10, optB88-vdW and RPBE. The precursor's carbon has no sink in the model's main runs, so any that stays shuts the face, and limits the growth by assumption. A lack of deposition by the precursor alone, or a window's upper end, is therefore no sign that it's stable. In the other limit, if its carbon can also become graphite with no barrier, which may be too easy, the precursor alone first goes on depositing at 525 °C in rev-vdW-DF2. Only bare C atoms and chains become graphite, so any other fragments can jam the face, and delay that by over 100 K. Near or below the simulated amounts of C*, DFT's layers rebuild the face or react, so their saturation is unsure, and a real face may go on reacting."}, {"member": "Mo(acac)3", "note": "None up to 923 K in rev-vdW-DF2, r²SCAN+rVV10, optB88-vdW and RPBE. As the precursor lands, a ligand already lets go of much of its hold on the metal, so its binding includes that, and its first barriers aren't those of the whole molecule. Whether a search finds such a form is partly chance, and can make similar precursors' binding differ by over 2 eV. The precursor's carbon has no sink in the model's main runs, so any that stays shuts the face, and limits the growth by assumption. A lack of deposition by the precursor alone, or a window's upper end, is therefore no sign that it's stable. In the other limit, if its carbon can also become graphite with no barrier, which may be too easy, the precursor alone first goes on depositing at 625 °C in rev-vdW-DF2. Only bare C atoms and chains become graphite, so any other fragments can jam the face, and delay that by over 100 K."}, {"member": "MoBr4", "note": "None up to 923 K in rev-vdW-DF2, r²SCAN+rVV10, optB88-vdW and RPBE. With shared crowding, 723 K."}, {"member": "MoCl4", "note": "None up to 923 K in rev-vdW-DF2, r²SCAN+rVV10, optB88-vdW and RPBE."}, {"member": "MoCl5", "note": "None up to 923 K in rev-vdW-DF2, r²SCAN+rVV10, optB88-vdW and RPBE. MoCl4 leaves as fast as its vapour pressure in the model allows at 50 °C in optB88-vdW. That rate is an upper bound, and the pressure can be several powers of ten off, so any etching, onset or end of growth there is unsure."}, {"member": "MoCp2Cl2", "note": "None up to 923 K in rev-vdW-DF2, r²SCAN+rVV10, optB88-vdW and RPBE. As the precursor lands, a ligand already lets go of much of its hold on the metal, so its binding includes that, and its first barriers aren't those of the whole molecule. Whether a search finds such a form is partly chance, and can make similar precursors' binding differ by over 2 eV. The precursor's carbon has no sink in the model's main runs, so any that stays shuts the face, and limits the growth by assumption. A lack of deposition by the precursor alone, or a window's upper end, is therefore no sign that it's stable. In the other limit, if its carbon can also become graphite with no barrier, which may be too easy, the precursor alone first goes on depositing at 400 °C in rev-vdW-DF2. Only bare C atoms and chains become graphite, so any other fragments can jam the face, and delay that by over 100 K."}, {"member": "MoF5", "note": "None up to 923 K in rev-vdW-DF2, r²SCAN+rVV10, optB88-vdW and RPBE. MoF4 leaves as fast as its vapour pressure in the model allows at 100 °C in rev-vdW-DF2; 175 to 225 °C in r²SCAN+rVV10; 150 to 175 °C in optB88-vdW. That rate is an upper bound, and the pressure can be several powers of ten off, so any etching, onset or end of growth there is unsure."}, {"member": "MoF6", "note": "None up to 923 K in rev-vdW-DF2, r²SCAN+rVV10, optB88-vdW and RPBE."}, {"member": "MoI4", "note": "None up to 923 K in rev-vdW-DF2, r²SCAN+rVV10, optB88-vdW and RPBE. With shared crowding, 523 K. MoI3 leaves as fast as its vapour pressure in the model allows at 400 to 425 °C in rev-vdW-DF2; 425 to 525 °C in r²SCAN+rVV10; 425 to 450 °C in optB88-vdW. That rate is an upper bound, and the pressure can be several powers of ten off, so any etching, onset or end of growth there is unsure. In rev-vdW-DF2 MoI4's dose is over 10,000 times its vapour pressure at 50 to 75 °C, so it would probably just condense there. The model doesn't let it, so any growth there may be false."}, {"member": "MoO2(acac)2", "note": "None up to 923 K in rev-vdW-DF2, r²SCAN+rVV10, optB88-vdW and RPBE. The precursor's carbon has no sink in the model's main runs, so any that stays shuts the face, and limits the growth by assumption. A lack of deposition by the precursor alone, or a window's upper end, is therefore no sign that it's stable. In the other limit, if its carbon can also become graphite with no barrier, which may be too easy, the precursor alone first goes on depositing at 625 °C in rev-vdW-DF2. Only bare C atoms and chains become graphite, so any other fragments can jam the face, and delay that by over 100 K. Near or below the simulated amounts of C*, DFT's layers rebuild the face or react, so their saturation is unsure, and a real face may go on reacting."}, {"member": "MoO2Br2", "note": "None up to 923 K in rev-vdW-DF2, r²SCAN+rVV10, optB88-vdW and RPBE. The cycles already deposit from 748 K in rev-vdW-DF2 (solid Al2O3), 723 K in optB88-vdW (solid Al2O3) and 698 K in RPBE (solid Al2O3), and only the favouring of that solid keeps this from counting. How much of it would form wasn't calculated. MoO2Br leaves as fast as its vapour pressure in the model allows at 500 °C in optB88-vdW. That rate is an upper bound, and the pressure can be several powers of ten off, so any etching, onset or end of growth there is unsure. Near or below the simulated amounts of O*, DFT's layers rebuild the face or react, so their saturation is unsure, and a real face may go on reacting."}, {"member": "MoO2Cl2", "note": "None up to 923 K in rev-vdW-DF2, r²SCAN+rVV10, optB88-vdW and RPBE. The cycles already deposit from 748 K in rev-vdW-DF2 (solid Al2O3), 723 K in optB88-vdW (solid Al2O3) and 723 K in RPBE (solid Al2O3), and only the favouring of that solid keeps this from counting. How much of it would form wasn't calculated. Near or below the simulated amounts of O*, DFT's layers rebuild the face or react, so their saturation is unsure, and a real face may go on reacting."}, {"member": "MoO2F2", "note": "None up to 923 K in r²SCAN+rVV10 and optB88-vdW. With shared crowding, none. The cycles already deposit from 773 K in rev-vdW-DF2 (solid C), 748 K in r²SCAN+rVV10 (solid Al2O3), 698 K in optB88-vdW (solid Al2O3) and 748 K in RPBE (solid Al2O3), and only the favouring of that solid keeps this from counting. How much of it would form wasn't calculated. AlF or AlF3 or MoO2F leaves as fast as its vapour pressure in the model allows at 475 to 575 °C in rev-vdW-DF2; 425 to 475 and 525 to 625 °C in r²SCAN+rVV10; 500 to 575 °C in optB88-vdW. That rate is an upper bound, and the pressure can be several powers of ten off, so any etching, onset or end of growth there is unsure. Near or below the simulated amounts of O*, DFT's layers rebuild the face or react, so their saturation is unsure, and a real face may go on reacting.", "rev-vdW-DF2": 848.0, "RPBE": 873.0}, {"member": "MoO2I2", "note": "None up to 923 K in rev-vdW-DF2, r²SCAN+rVV10, optB88-vdW and RPBE. The cycles already deposit from 723 K in rev-vdW-DF2 (solid Al2O3), 723 K in optB88-vdW (solid Al2O3) and 898 K in RPBE (solid Al2O3), and only the favouring of that solid keeps this from counting. How much of it would form wasn't calculated. MoO2I leaves as fast as its vapour pressure in the model allows at 500 °C in rev-vdW-DF2; 525 to 550 °C in optB88-vdW. That rate is an upper bound, and the pressure can be several powers of ten off, so any etching, onset or end of growth there is unsure. In rev-vdW-DF2 MoO2I2's dose is over 10,000 times its vapour pressure at 50 to 75 °C, so it would probably just condense there. The model doesn't let it, so any growth there may be false. Near or below the simulated amounts of C* and O*, DFT's layers rebuild the face or react, so their saturation is unsure, and a real face may go on reacting."}, {"member": "MoOCl3", "note": "None up to 923 K in rev-vdW-DF2, optB88-vdW and RPBE. With shared crowding, 648 K. The cycles already deposit from 898 K in r²SCAN+rVV10 (solid C), and only the favouring of that solid keeps this from counting. How much of it would form wasn't calculated. MoCl3 or MoCl4 or MoOCl2 leaves as fast as its vapour pressure in the model allows at 50 to 150 and 350 to 375 °C in optB88-vdW. That rate is an upper bound, and the pressure can be several powers of ten off, so any etching, onset or end of growth there is unsure. At 150 °C in r²SCAN+rVV10 the cycles don't settle, but swing, and their mean is given. Such swings need the model's uniform layer, and may not be real.", "r²SCAN+rVV10": 923.0}, {"member": "MoOCl4", "note": "None up to 923 K in rev-vdW-DF2, r²SCAN+rVV10, optB88-vdW and RPBE. Near or below the simulated amounts of O*, DFT's layers rebuild the face or react, so their saturation is unsure, and a real face may go on reacting."}, {"member": "MoOF4", "note": "None up to 923 K in rev-vdW-DF2, r²SCAN+rVV10, optB88-vdW and RPBE. MoOF3 leaves as fast as its vapour pressure in the model allows at 175 °C in r²SCAN+rVV10. That rate is an upper bound, and the pressure can be several powers of ten off, so any etching, onset or end of growth there is unsure."}]}, {"quantity": "the lowest temperature at which the precursor by itself goes on depositing its metal, or a carbide, nitride, oxide or phosphide of it, in K", "methods_and_checks": ["Our own mean-field simulations of thermal ALD on one face of the film, every 25 °C from 50 to 650 °C, with rate constants from plane-wave DFT: rev-vdW-DF2's structures and vibrations, and each functional's single points. Doses are 10 Pa of the precursor for 2 s and 100 Pa of each co-reactant for 10 s. optB88-vdW is close kin to rev-vdW-DF2, and RPBE has no dispersion, which can give a molecule a false barrier to landing. The model has only the film's own surface and buries free carbon only where a quantity says so, so it can miss the decomposition that ends a real window. It assumes that by-products never return, so that an uphill cycle can run, that a dose of Si or B limits itself, and that just one layer of a compound film can react in a cycle, and mixes freely. It also assumes that H and a co-reactant's own species don't crowd the precursor's, though in DFT's layers they do. Many windows rest on that, so a note gives rev-vdW-DF2's value with shared crowding where it differs. Each cycle has its own list of steps, whose choice can change a carbon-bearing precursor's growth hundreds of times, and decide whether there is any. A full layer can jam, since a step's products need their whole size in it, which can give a false lack of growth. Growth can be very sensitive to those sizes: making one residue 7% smaller cut one cycle's a hundredfold, and giving fragments that differ only in H their own sizes, in place of one, moved some onsets by over 200 K, in several functionals alike. Growth counts as the film's where it's near its composition, the precursor doesn't go on depositing with its residues, and no one foreign solid stays favoured, with over one atom a nm² of its foreign elements on the face, through all the doses (in unlimited growth, the precursor's) of the last cycle, or of most of the last ones where they swing. One usually is after some dose, so a real film may be impure. Growth doesn't count as self-limited where a longer dose of the precursor, or of a co-reactant with Al or Zn, was found to raise the deposit steeply, to several layers. All four functionals put every checked deposition from a halide, a carbonyl or RuO4 too far uphill, by about half of its enthalpy's mean size, so a lack of growth, or etching, may be false even where they agree. This model missed our pass mark against published processes (70% of each outcome right, and temperatures within 50 K, better than guessing their median and 75% in order). So did an earlier version, whose cases guided its changes. It ran at its own doses, on flat faces, and is fitted to no case, but wasn't built blind to any. Growth counted, self-limited or not, at any temperature that the paper tried, unless one foreign solid stayed favoured. The figures are rev-vdW-DF2's. Its new cases are too few for a pass. Of 6 processes that grew the metal, it grew it in 3, but all of those are just old cases with one more dose. In 6 that grew an oxide or a nitride, it grew no metal, but nothing else either. For 7 precursors, its temperatures of decomposition were a mean 219 K from the published ones (42% of the absolute temperature; +162 K with its sign), or 120 K (23%; +40 K) if their carbon can become graphite, against 85 K for guessing their median. Many of the published ones are only upper bounds, and one is disputed. On the old cases, which are no test of the changes, it grew the metal in 19 of the 24 that did (RPBE in 4, and rev-vdW-DF2 in 2 if every adsorbate crowds every other), and wrongly in 3 of the 11 that didn't. It was off by 78 K (16%; +58 K) in 18 lowest reported temperatures of growth, against 47 K for guessing, and by 267 K (50%; +255 K) in 8 of decomposition, or 126 K (24%; +37 K) with graphite, against 86 K. Temperatures outside 50 to 650 °C count as those ends, and without graphite 9 of the 15 precursors didn't decompose below 650 °C. Most of the processes that grew the metal burn the ligands of Ru, Rh or Ir, and none confirms the model's growth from a chloride, or of a silicide or an aluminide. The model also missed our pass mark on published processes for Co, Cu, Ni, Pt, W and four nitrides, with no silicide or aluminide among them. They were listed beforehand, but the model was then changed after runs on closely related cycles, and a few weren't calculated. In rev-vdW-DF2 it grew the metal in 13 of 15 that did (7 if every adsorbate crowds every other, and 4 in RPBE), though two of those were only a Cu precursor's own decomposition. The count stayed at 13 until more of nitrogen's steps were added, which made it 14, but that came after these results had been seen, so the gain is no test. It grew the metal in just 2 of 12 more that had been set aside as poorer tests. It grew a conducting nitride in 2 of 10 that did, and only from 450 °C. Of 28 that gave an oxide, another nitride or nothing, it wrongly grew the conductor in 11 (4 with that crowding), and nothing in 14. With O₂ or O₃ as the only co-reactant, all 12 processes of Co, Cu, Ni and W really gave oxides, but it gave the metal in 7. It was off by a mean 122 K (23% of the absolute temperature; +89 K with its sign) in 11 lowest reported temperatures of growth, most of all on the nitrides, against 79 K for guessing their median. In 11 temperatures of decomposition, many only bounds and none on Cu or Ni, it was off by 264 K (51%; +264 K), or 135 K (26%; +84 K) with graphite, against 66 K. Those figures count as 650 °C the 2 that didn't grow below that, and the 7 that didn't decompose (1 with graphite)."], "members": [{"member": "Mo((CH3)3CN)2(N(CH3)2)2", "note": "No temperature can be given in rev-vdW-DF2, r²SCAN+rVV10, optB88-vdW and RPBE. The precursor's carbon has no sink in the model's main runs, so any that stays shuts the face, and limits the growth by assumption. A lack of deposition by the precursor alone, or a window's upper end, is therefore no sign that it's stable. In the other limit, if its carbon can also become graphite with no barrier, which may be too easy, the precursor alone first goes on depositing at 550 °C in rev-vdW-DF2. Only bare C atoms and chains become graphite, so any other fragments can jam the face, and delay that by over 100 K. Near or below the simulated amounts of C*, DFT's layers rebuild the face or react, so their saturation is unsure, and a real face may go on reacting."}, {"member": "Mo((CH3)3CN)2Cl2", "note": "No temperature can be given in rev-vdW-DF2, r²SCAN+rVV10, optB88-vdW and RPBE. The precursor's carbon has no sink in the model's main runs, so any that stays shuts the face, and limits the growth by assumption. A lack of deposition by the precursor alone, or a window's upper end, is therefore no sign that it's stable. In the other limit, if its carbon can also become graphite with no barrier, which may be too easy, the precursor alone first goes on depositing at 625 °C in rev-vdW-DF2. Only bare C atoms and chains become graphite, so any other fragments can jam the face, and delay that by over 100 K. Near or below the simulated amounts of C*, DFT's layers rebuild the face or react, so their saturation is unsure, and a real face may go on reacting."}, {"member": "Mo(N(CH3)2)4", "note": "No temperature can be given in rev-vdW-DF2, r²SCAN+rVV10, optB88-vdW and RPBE. The precursor's carbon has no sink in the model's main runs, so any that stays shuts the face, and limits the growth by assumption. A lack of deposition by the precursor alone, or a window's upper end, is therefore no sign that it's stable. In the other limit, if its carbon can also become graphite with no barrier, which may be too easy, the precursor alone first goes on depositing at 525 °C in rev-vdW-DF2. Only bare C atoms and chains become graphite, so any other fragments can jam the face, and delay that by over 100 K. Near or below the simulated amounts of C*, DFT's layers rebuild the face or react, so their saturation is unsure, and a real face may go on reacting."}, {"member": "Mo(acac)3", "note": "No temperature can be given in rev-vdW-DF2, r²SCAN+rVV10, optB88-vdW and RPBE. As the precursor lands, a ligand already lets go of much of its hold on the metal, so its binding includes that, and its first barriers aren't those of the whole molecule. Whether a search finds such a form is partly chance, and can make similar precursors' binding differ by over 2 eV. The precursor's carbon has no sink in the model's main runs, so any that stays shuts the face, and limits the growth by assumption. A lack of deposition by the precursor alone, or a window's upper end, is therefore no sign that it's stable. In the other limit, if its carbon can also become graphite with no barrier, which may be too easy, the precursor alone first goes on depositing at 625 °C in rev-vdW-DF2. Only bare C atoms and chains become graphite, so any other fragments can jam the face, and delay that by over 100 K."}, {"member": "MoBr4", "note": "None up to 923 K in RPBE.", "rev-vdW-DF2": 723.0, "r²SCAN+rVV10": 823.0, "optB88-vdW": 748.0}, {"member": "MoCl4", "note": "None up to 923 K in rev-vdW-DF2, r²SCAN+rVV10, optB88-vdW and RPBE."}, {"member": "MoCl5", "note": "None up to 923 K in rev-vdW-DF2, r²SCAN+rVV10, optB88-vdW and RPBE. MoCl4 leaves as fast as its vapour pressure in the model allows at 50 °C in optB88-vdW. That rate is an upper bound, and the pressure can be several powers of ten off, so any etching, onset or end of growth there is unsure."}, {"member": "MoCp2Cl2", "note": "No temperature can be given in rev-vdW-DF2, r²SCAN+rVV10, optB88-vdW and RPBE. As the precursor lands, a ligand already lets go of much of its hold on the metal, so its binding includes that, and its first barriers aren't those of the whole molecule. Whether a search finds such a form is partly chance, and can make similar precursors' binding differ by over 2 eV. The precursor's carbon has no sink in the model's main runs, so any that stays shuts the face, and limits the growth by assumption. A lack of deposition by the precursor alone, or a window's upper end, is therefore no sign that it's stable. In the other limit, if its carbon can also become graphite with no barrier, which may be too easy, the precursor alone first goes on depositing at 400 °C in rev-vdW-DF2. Only bare C atoms and chains become graphite, so any other fragments can jam the face, and delay that by over 100 K."}, {"member": "MoF5", "note": "None up to 923 K in rev-vdW-DF2 and RPBE. MoF4 leaves as fast as its vapour pressure in the model allows at 100 °C in rev-vdW-DF2; 175 to 225 °C in r²SCAN+rVV10; 150 to 175 °C in optB88-vdW. That rate is an upper bound, and the pressure can be several powers of ten off, so any etching, onset or end of growth there is unsure.", "r²SCAN+rVV10": 448.0, "optB88-vdW": 423.0}, {"member": "MoF6", "note": "None up to 923 K in rev-vdW-DF2, r²SCAN+rVV10, optB88-vdW and RPBE."}, {"member": "MoI4", "note": "MoI3 leaves as fast as its vapour pressure in the model allows at 400 to 425 °C in rev-vdW-DF2; 425 to 525 °C in r²SCAN+rVV10; 425 to 450 °C in optB88-vdW. That rate is an upper bound, and the pressure can be several powers of ten off, so any etching, onset or end of growth there is unsure. In rev-vdW-DF2 MoI4's dose is over 10,000 times its vapour pressure at 50 to 75 °C, so it would probably just condense there. The model doesn't let it, so any growth there may be false.", "rev-vdW-DF2": 523.0, "r²SCAN+rVV10": 623.0, "optB88-vdW": 548.0, "RPBE": 448.0}, {"member": "MoO2(acac)2", "note": "No temperature can be given in rev-vdW-DF2, r²SCAN+rVV10, optB88-vdW and RPBE. The precursor's carbon has no sink in the model's main runs, so any that stays shuts the face, and limits the growth by assumption. A lack of deposition by the precursor alone, or a window's upper end, is therefore no sign that it's stable. In the other limit, if its carbon can also become graphite with no barrier, which may be too easy, the precursor alone first goes on depositing at 625 °C in rev-vdW-DF2. Only bare C atoms and chains become graphite, so any other fragments can jam the face, and delay that by over 100 K. Near or below the simulated amounts of C*, DFT's layers rebuild the face or react, so their saturation is unsure, and a real face may go on reacting."}, {"member": "MoO2Br2", "note": "None up to 923 K in rev-vdW-DF2, r²SCAN+rVV10, optB88-vdW and RPBE. Near or below the simulated amounts of O*, DFT's layers rebuild the face or react, so their saturation is unsure, and a real face may go on reacting."}, {"member": "MoO2Cl2", "note": "None up to 923 K in rev-vdW-DF2, r²SCAN+rVV10, optB88-vdW and RPBE. Near or below the simulated amounts of O*, DFT's layers rebuild the face or react, so their saturation is unsure, and a real face may go on reacting."}, {"member": "MoO2F2", "note": "None up to 923 K in rev-vdW-DF2, r²SCAN+rVV10, optB88-vdW and RPBE. Near or below the simulated amounts of O*, DFT's layers rebuild the face or react, so their saturation is unsure, and a real face may go on reacting."}, {"member": "MoO2I2", "note": "None up to 923 K in rev-vdW-DF2, r²SCAN+rVV10, optB88-vdW and RPBE. In rev-vdW-DF2 MoO2I2's dose is over 10,000 times its vapour pressure at 50 to 75 °C, so it would probably just condense there. The model doesn't let it, so any growth there may be false. Near or below the simulated amounts of O*, DFT's layers rebuild the face or react, so their saturation is unsure, and a real face may go on reacting."}, {"member": "MoOCl3", "note": "None up to 923 K in r²SCAN+rVV10, optB88-vdW and RPBE. MoCl3 or MoCl4 or MoOCl2 leaves as fast as its vapour pressure in the model allows at 50 to 150 and 350 to 375 °C in optB88-vdW. That rate is an upper bound, and the pressure can be several powers of ten off, so any etching, onset or end of growth there is unsure.", "rev-vdW-DF2": 648.0}, {"member": "MoOCl4", "note": "None up to 923 K in rev-vdW-DF2, r²SCAN+rVV10, optB88-vdW and RPBE. Near or below the simulated amounts of O*, DFT's layers rebuild the face or react, so their saturation is unsure, and a real face may go on reacting."}, {"member": "MoOF4", "note": "None up to 923 K in rev-vdW-DF2, r²SCAN+rVV10, optB88-vdW and RPBE."}], "agreement": {"margin": 25.0, "all methods but RPBE": {"on_each_member's_sign": {"agree": 3, "disagree": 0}, "on_each_pair's_order": {"agree": 3, "disagree": 0}}, "all methods": {"on_each_member's_sign": {"agree": 3, "disagree": 0}, "on_each_pair's_order": {"agree": 3, "disagree": 0}}, "r²SCAN+rVV10 against rev-vdW-DF2": {"on_each_member's_sign": {"agree": 2, "disagree": 0}, "on_each_pair's_order": {"agree": 1, "disagree": 0}, "mean_difference": 100.0, "mean_absolute_difference_as_percent_of_the_mean_size": 16.1, "mean_absolute_difference_in_changes_between_members_as_percent_of_their_mean_size": 0.0}, "optB88-vdW against rev-vdW-DF2": {"on_each_member's_sign": {"agree": 2, "disagree": 0}, "on_each_pair's_order": {"agree": 1, "disagree": 0}, "mean_difference": 25.0, "mean_absolute_difference_as_percent_of_the_mean_size": 4.0, "mean_absolute_difference_in_changes_between_members_as_percent_of_their_mean_size": 0.0}}}, {"quantity": "the lowest temperature at which one dose of the precursor by itself leaves a C atom a nm² in broken ligands, in K", "methods_and_checks": ["Our own mean-field simulations of thermal ALD on one face of the film, every 25 °C from 50 to 650 °C, with rate constants from plane-wave DFT: rev-vdW-DF2's structures and vibrations, and each functional's single points. Doses are 10 Pa of the precursor for 2 s and 100 Pa of each co-reactant for 10 s. optB88-vdW is close kin to rev-vdW-DF2, and RPBE has no dispersion, which can give a molecule a false barrier to landing. The model has only the film's own surface and buries free carbon only where a quantity says so, so it can miss the decomposition that ends a real window. It assumes that by-products never return, so that an uphill cycle can run, that a dose of Si or B limits itself, and that just one layer of a compound film can react in a cycle, and mixes freely. It also assumes that H and a co-reactant's own species don't crowd the precursor's, though in DFT's layers they do. Many windows rest on that, so a note gives rev-vdW-DF2's value with shared crowding where it differs. Each cycle has its own list of steps, whose choice can change a carbon-bearing precursor's growth hundreds of times, and decide whether there is any. A full layer can jam, since a step's products need their whole size in it, which can give a false lack of growth. Growth can be very sensitive to those sizes: making one residue 7% smaller cut one cycle's a hundredfold, and giving fragments that differ only in H their own sizes, in place of one, moved some onsets by over 200 K, in several functionals alike. Growth counts as the film's where it's near its composition, the precursor doesn't go on depositing with its residues, and no one foreign solid stays favoured, with over one atom a nm² of its foreign elements on the face, through all the doses (in unlimited growth, the precursor's) of the last cycle, or of most of the last ones where they swing. One usually is after some dose, so a real film may be impure. Growth doesn't count as self-limited where a longer dose of the precursor, or of a co-reactant with Al or Zn, was found to raise the deposit steeply, to several layers. All four functionals put every checked deposition from a halide, a carbonyl or RuO4 too far uphill, by about half of its enthalpy's mean size, so a lack of growth, or etching, may be false even where they agree. This model missed our pass mark against published processes (70% of each outcome right, and temperatures within 50 K, better than guessing their median and 75% in order). So did an earlier version, whose cases guided its changes. It ran at its own doses, on flat faces, and is fitted to no case, but wasn't built blind to any. Growth counted, self-limited or not, at any temperature that the paper tried, unless one foreign solid stayed favoured. The figures are rev-vdW-DF2's. Its new cases are too few for a pass. Of 6 processes that grew the metal, it grew it in 3, but all of those are just old cases with one more dose. In 6 that grew an oxide or a nitride, it grew no metal, but nothing else either. For 7 precursors, its temperatures of decomposition were a mean 219 K from the published ones (42% of the absolute temperature; +162 K with its sign), or 120 K (23%; +40 K) if their carbon can become graphite, against 85 K for guessing their median. Many of the published ones are only upper bounds, and one is disputed. On the old cases, which are no test of the changes, it grew the metal in 19 of the 24 that did (RPBE in 4, and rev-vdW-DF2 in 2 if every adsorbate crowds every other), and wrongly in 3 of the 11 that didn't. It was off by 78 K (16%; +58 K) in 18 lowest reported temperatures of growth, against 47 K for guessing, and by 267 K (50%; +255 K) in 8 of decomposition, or 126 K (24%; +37 K) with graphite, against 86 K. Temperatures outside 50 to 650 °C count as those ends, and without graphite 9 of the 15 precursors didn't decompose below 650 °C. Most of the processes that grew the metal burn the ligands of Ru, Rh or Ir, and none confirms the model's growth from a chloride, or of a silicide or an aluminide. The model also missed our pass mark on published processes for Co, Cu, Ni, Pt, W and four nitrides, with no silicide or aluminide among them. They were listed beforehand, but the model was then changed after runs on closely related cycles, and a few weren't calculated. In rev-vdW-DF2 it grew the metal in 13 of 15 that did (7 if every adsorbate crowds every other, and 4 in RPBE), though two of those were only a Cu precursor's own decomposition. The count stayed at 13 until more of nitrogen's steps were added, which made it 14, but that came after these results had been seen, so the gain is no test. It grew the metal in just 2 of 12 more that had been set aside as poorer tests. It grew a conducting nitride in 2 of 10 that did, and only from 450 °C. Of 28 that gave an oxide, another nitride or nothing, it wrongly grew the conductor in 11 (4 with that crowding), and nothing in 14. With O₂ or O₃ as the only co-reactant, all 12 processes of Co, Cu, Ni and W really gave oxides, but it gave the metal in 7. It was off by a mean 122 K (23% of the absolute temperature; +89 K with its sign) in 11 lowest reported temperatures of growth, most of all on the nitrides, against 79 K for guessing their median. In 11 temperatures of decomposition, many only bounds and none on Cu or Ni, it was off by 264 K (51%; +264 K), or 135 K (26%; +84 K) with graphite, against 66 K. Those figures count as 650 °C the 2 that didn't grow below that, and the 7 that didn't decompose (1 with graphite)."], "members": [{"member": "Mo((CH3)3CN)2(N(CH3)2)2", "note": "None up to 923 K in RPBE. Perhaps lower in rev-vdW-DF2, r²SCAN+rVV10 and optB88-vdW. The precursor's carbon has no sink in the model's main runs, so any that stays shuts the face, and limits the growth by assumption. A lack of deposition by the precursor alone, or a window's upper end, is therefore no sign that it's stable. In the other limit, if its carbon can also become graphite with no barrier, which may be too easy, the precursor alone first goes on depositing at 550 °C in rev-vdW-DF2. Only bare C atoms and chains become graphite, so any other fragments can jam the face, and delay that by over 100 K. Near or below the simulated amounts of C*, DFT's layers rebuild the face or react, so their saturation is unsure, and a real face may go on reacting.", "rev-vdW-DF2": 323.0, "r²SCAN+rVV10": 323.0, "optB88-vdW": 323.0}, {"member": "Mo((CH3)3CN)2Cl2", "note": "Perhaps lower in rev-vdW-DF2, r²SCAN+rVV10, optB88-vdW and RPBE. The precursor's carbon has no sink in the model's main runs, so any that stays shuts the face, and limits the growth by assumption. A lack of deposition by the precursor alone, or a window's upper end, is therefore no sign that it's stable. In the other limit, if its carbon can also become graphite with no barrier, which may be too easy, the precursor alone first goes on depositing at 625 °C in rev-vdW-DF2. Only bare C atoms and chains become graphite, so any other fragments can jam the face, and delay that by over 100 K. Near or below the simulated amounts of C*, DFT's layers rebuild the face or react, so their saturation is unsure, and a real face may go on reacting.", "rev-vdW-DF2": 323.0, "r²SCAN+rVV10": 323.0, "optB88-vdW": 323.0, "RPBE": 323.0}, {"member": "Mo(N(CH3)2)4", "note": "Perhaps lower in rev-vdW-DF2, r²SCAN+rVV10, optB88-vdW and RPBE. The precursor's carbon has no sink in the model's main runs, so any that stays shuts the face, and limits the growth by assumption. A lack of deposition by the precursor alone, or a window's upper end, is therefore no sign that it's stable. In the other limit, if its carbon can also become graphite with no barrier, which may be too easy, the precursor alone first goes on depositing at 525 °C in rev-vdW-DF2. Only bare C atoms and chains become graphite, so any other fragments can jam the face, and delay that by over 100 K. Near or below the simulated amounts of C*, DFT's layers rebuild the face or react, so their saturation is unsure, and a real face may go on reacting.", "rev-vdW-DF2": 323.0, "r²SCAN+rVV10": 323.0, "optB88-vdW": 323.0, "RPBE": 323.0}, {"member": "Mo(acac)3", "note": "Perhaps lower in RPBE. With shared crowding, 373 K. As the precursor lands, a ligand already lets go of much of its hold on the metal, so its binding includes that, and its first barriers aren't those of the whole molecule. Whether a search finds such a form is partly chance, and can make similar precursors' binding differ by over 2 eV. The precursor's carbon has no sink in the model's main runs, so any that stays shuts the face, and limits the growth by assumption. A lack of deposition by the precursor alone, or a window's upper end, is therefore no sign that it's stable. In the other limit, if its carbon can also become graphite with no barrier, which may be too easy, the precursor alone first goes on depositing at 625 °C in rev-vdW-DF2. Only bare C atoms and chains become graphite, so any other fragments can jam the face, and delay that by over 100 K.", "rev-vdW-DF2": 348.0, "r²SCAN+rVV10": 423.0, "optB88-vdW": 348.0, "RPBE": 323.0}, {"member": "MoCp2Cl2", "note": "Perhaps lower in rev-vdW-DF2, r²SCAN+rVV10, optB88-vdW and RPBE. As the precursor lands, a ligand already lets go of much of its hold on the metal, so its binding includes that, and its first barriers aren't those of the whole molecule. Whether a search finds such a form is partly chance, and can make similar precursors' binding differ by over 2 eV. The precursor's carbon has no sink in the model's main runs, so any that stays shuts the face, and limits the growth by assumption. A lack of deposition by the precursor alone, or a window's upper end, is therefore no sign that it's stable. In the other limit, if its carbon can also become graphite with no barrier, which may be too easy, the precursor alone first goes on depositing at 400 °C in rev-vdW-DF2. Only bare C atoms and chains become graphite, so any other fragments can jam the face, and delay that by over 100 K.", "rev-vdW-DF2": 323.0, "r²SCAN+rVV10": 323.0, "optB88-vdW": 323.0, "RPBE": 323.0}, {"member": "MoO2(acac)2", "note": "Perhaps lower in rev-vdW-DF2, r²SCAN+rVV10, optB88-vdW and RPBE. The precursor's carbon has no sink in the model's main runs, so any that stays shuts the face, and limits the growth by assumption. A lack of deposition by the precursor alone, or a window's upper end, is therefore no sign that it's stable. In the other limit, if its carbon can also become graphite with no barrier, which may be too easy, the precursor alone first goes on depositing at 625 °C in rev-vdW-DF2. Only bare C atoms and chains become graphite, so any other fragments can jam the face, and delay that by over 100 K. Near or below the simulated amounts of C*, DFT's layers rebuild the face or react, so their saturation is unsure, and a real face may go on reacting.", "rev-vdW-DF2": 323.0, "r²SCAN+rVV10": 323.0, "optB88-vdW": 323.0, "RPBE": 323.0}], "agreement": {"margin": 25.0, "all methods but RPBE": {"on_each_member's_sign": {"agree": 6, "disagree": 0}, "on_each_pair's_order": {"agree": 0, "disagree": 0, "too_close_to_tell": 15}}, "all methods": {"on_each_member's_sign": {"agree": 6, "disagree": 0}, "on_each_pair's_order": {"agree": 0, "disagree": 0, "too_close_to_tell": 15}}, "r²SCAN+rVV10 against rev-vdW-DF2": {"on_each_member's_sign": {"agree": 6, "disagree": 0}, "on_each_pair's_order": {"agree": 0, "disagree": 0, "too_close_to_tell": 15}, "mean_difference": 12.5, "mean_absolute_difference_as_percent_of_the_mean_size": 3.8, "mean_absolute_difference_in_changes_between_members_as_percent_of_their_mean_size": null}, "optB88-vdW against rev-vdW-DF2": {"on_each_member's_sign": {"agree": 6, "disagree": 0}, "on_each_pair's_order": {"agree": 0, "disagree": 0, "too_close_to_tell": 15}, "mean_difference": 0.0, "mean_absolute_difference_as_percent_of_the_mean_size": 0.0, "mean_absolute_difference_in_changes_between_members_as_percent_of_their_mean_size": null}, "RPBE against rev-vdW-DF2": {"on_each_member's_sign": {"agree": 5, "disagree": 0}, "on_each_pair's_order": {"agree": 0, "disagree": 0, "too_close_to_tell": 10}, "mean_difference": -5.0, "mean_absolute_difference_as_percent_of_the_mean_size": 1.5, "mean_absolute_difference_in_changes_between_members_as_percent_of_their_mean_size": null}}}, {"quantity": "the lowest temperature at which the precursor by itself goes on depositing if its carbon can also become graphite with no barrier, in K", "methods_and_checks": ["Our own mean-field simulations of thermal ALD on one face of the film, every 25 °C from 50 to 650 °C, with rate constants from plane-wave DFT: rev-vdW-DF2's structures and vibrations, and each functional's single points. Doses are 10 Pa of the precursor for 2 s and 100 Pa of each co-reactant for 10 s. optB88-vdW is close kin to rev-vdW-DF2, and RPBE has no dispersion, which can give a molecule a false barrier to landing. The model has only the film's own surface and buries free carbon only where a quantity says so, so it can miss the decomposition that ends a real window. It assumes that by-products never return, so that an uphill cycle can run, that a dose of Si or B limits itself, and that just one layer of a compound film can react in a cycle, and mixes freely. It also assumes that H and a co-reactant's own species don't crowd the precursor's, though in DFT's layers they do. Many windows rest on that, so a note gives rev-vdW-DF2's value with shared crowding where it differs. Each cycle has its own list of steps, whose choice can change a carbon-bearing precursor's growth hundreds of times, and decide whether there is any. A full layer can jam, since a step's products need their whole size in it, which can give a false lack of growth. Growth can be very sensitive to those sizes: making one residue 7% smaller cut one cycle's a hundredfold, and giving fragments that differ only in H their own sizes, in place of one, moved some onsets by over 200 K, in several functionals alike. Growth counts as the film's where it's near its composition, the precursor doesn't go on depositing with its residues, and no one foreign solid stays favoured, with over one atom a nm² of its foreign elements on the face, through all the doses (in unlimited growth, the precursor's) of the last cycle, or of most of the last ones where they swing. One usually is after some dose, so a real film may be impure. Growth doesn't count as self-limited where a longer dose of the precursor, or of a co-reactant with Al or Zn, was found to raise the deposit steeply, to several layers. All four functionals put every checked deposition from a halide, a carbonyl or RuO4 too far uphill, by about half of its enthalpy's mean size, so a lack of growth, or etching, may be false even where they agree. This model missed our pass mark against published processes (70% of each outcome right, and temperatures within 50 K, better than guessing their median and 75% in order). So did an earlier version, whose cases guided its changes. It ran at its own doses, on flat faces, and is fitted to no case, but wasn't built blind to any. Growth counted, self-limited or not, at any temperature that the paper tried, unless one foreign solid stayed favoured. The figures are rev-vdW-DF2's. Its new cases are too few for a pass. Of 6 processes that grew the metal, it grew it in 3, but all of those are just old cases with one more dose. In 6 that grew an oxide or a nitride, it grew no metal, but nothing else either. For 7 precursors, its temperatures of decomposition were a mean 219 K from the published ones (42% of the absolute temperature; +162 K with its sign), or 120 K (23%; +40 K) if their carbon can become graphite, against 85 K for guessing their median. Many of the published ones are only upper bounds, and one is disputed. On the old cases, which are no test of the changes, it grew the metal in 19 of the 24 that did (RPBE in 4, and rev-vdW-DF2 in 2 if every adsorbate crowds every other), and wrongly in 3 of the 11 that didn't. It was off by 78 K (16%; +58 K) in 18 lowest reported temperatures of growth, against 47 K for guessing, and by 267 K (50%; +255 K) in 8 of decomposition, or 126 K (24%; +37 K) with graphite, against 86 K. Temperatures outside 50 to 650 °C count as those ends, and without graphite 9 of the 15 precursors didn't decompose below 650 °C. Most of the processes that grew the metal burn the ligands of Ru, Rh or Ir, and none confirms the model's growth from a chloride, or of a silicide or an aluminide. The model also missed our pass mark on published processes for Co, Cu, Ni, Pt, W and four nitrides, with no silicide or aluminide among them. They were listed beforehand, but the model was then changed after runs on closely related cycles, and a few weren't calculated. In rev-vdW-DF2 it grew the metal in 13 of 15 that did (7 if every adsorbate crowds every other, and 4 in RPBE), though two of those were only a Cu precursor's own decomposition. The count stayed at 13 until more of nitrogen's steps were added, which made it 14, but that came after these results had been seen, so the gain is no test. It grew the metal in just 2 of 12 more that had been set aside as poorer tests. It grew a conducting nitride in 2 of 10 that did, and only from 450 °C. Of 28 that gave an oxide, another nitride or nothing, it wrongly grew the conductor in 11 (4 with that crowding), and nothing in 14. With O₂ or O₃ as the only co-reactant, all 12 processes of Co, Cu, Ni and W really gave oxides, but it gave the metal in 7. It was off by a mean 122 K (23% of the absolute temperature; +89 K with its sign) in 11 lowest reported temperatures of growth, most of all on the nitrides, against 79 K for guessing their median. In 11 temperatures of decomposition, many only bounds and none on Cu or Ni, it was off by 264 K (51%; +264 K), or 135 K (26%; +84 K) with graphite, against 66 K. Those figures count as 650 °C the 2 that didn't grow below that, and the 7 that didn't decompose (1 with graphite)."], "members": [{"member": "Mo((CH3)3CN)2(N(CH3)2)2", "note": "No temperature can be given in RPBE. The precursor's carbon has no sink in the model's main runs, so any that stays shuts the face, and limits the growth by assumption. A lack of deposition by the precursor alone, or a window's upper end, is therefore no sign that it's stable. In the other limit, if its carbon can also become graphite with no barrier, which may be too easy, the precursor alone first goes on depositing at 550 °C in rev-vdW-DF2. Only bare C atoms and chains become graphite, so any other fragments can jam the face, and delay that by over 100 K. Near or below the simulated amounts of C*, DFT's layers rebuild the face or react, so their saturation is unsure, and a real face may go on reacting.", "rev-vdW-DF2": 823.0, "r²SCAN+rVV10": 873.0, "optB88-vdW": 823.0}, {"member": "Mo((CH3)3CN)2Cl2", "note": "No temperature can be given in RPBE. With shared crowding, none. The precursor's carbon has no sink in the model's main runs, so any that stays shuts the face, and limits the growth by assumption. A lack of deposition by the precursor alone, or a window's upper end, is therefore no sign that it's stable. In the other limit, if its carbon can also become graphite with no barrier, which may be too easy, the precursor alone first goes on depositing at 625 °C in rev-vdW-DF2. Only bare C atoms and chains become graphite, so any other fragments can jam the face, and delay that by over 100 K. Near or below the simulated amounts of C*, DFT's layers rebuild the face or react, so their saturation is unsure, and a real face may go on reacting.", "rev-vdW-DF2": 898.0, "r²SCAN+rVV10": 873.0, "optB88-vdW": 898.0}, {"member": "Mo(N(CH3)2)4", "note": "No temperature can be given in RPBE. The precursor's carbon has no sink in the model's main runs, so any that stays shuts the face, and limits the growth by assumption. A lack of deposition by the precursor alone, or a window's upper end, is therefore no sign that it's stable. In the other limit, if its carbon can also become graphite with no barrier, which may be too easy, the precursor alone first goes on depositing at 525 °C in rev-vdW-DF2. Only bare C atoms and chains become graphite, so any other fragments can jam the face, and delay that by over 100 K. Near or below the simulated amounts of C*, DFT's layers rebuild the face or react, so their saturation is unsure, and a real face may go on reacting.", "rev-vdW-DF2": 798.0, "r²SCAN+rVV10": 848.0, "optB88-vdW": 798.0}, {"member": "Mo(acac)3", "note": "No temperature can be given in r²SCAN+rVV10 and RPBE. As the precursor lands, a ligand already lets go of much of its hold on the metal, so its binding includes that, and its first barriers aren't those of the whole molecule. Whether a search finds such a form is partly chance, and can make similar precursors' binding differ by over 2 eV. The precursor's carbon has no sink in the model's main runs, so any that stays shuts the face, and limits the growth by assumption. A lack of deposition by the precursor alone, or a window's upper end, is therefore no sign that it's stable. In the other limit, if its carbon can also become graphite with no barrier, which may be too easy, the precursor alone first goes on depositing at 625 °C in rev-vdW-DF2. Only bare C atoms and chains become graphite, so any other fragments can jam the face, and delay that by over 100 K.", "rev-vdW-DF2": 898.0, "optB88-vdW": 898.0}, {"member": "MoCp2Cl2", "note": "As the precursor lands, a ligand already lets go of much of its hold on the metal, so its binding includes that, and its first barriers aren't those of the whole molecule. Whether a search finds such a form is partly chance, and can make similar precursors' binding differ by over 2 eV. The precursor's carbon has no sink in the model's main runs, so any that stays shuts the face, and limits the growth by assumption. A lack of deposition by the precursor alone, or a window's upper end, is therefore no sign that it's stable. In the other limit, if its carbon can also become graphite with no barrier, which may be too easy, the precursor alone first goes on depositing at 400 °C in rev-vdW-DF2. Only bare C atoms and chains become graphite, so any other fragments can jam the face, and delay that by over 100 K.", "rev-vdW-DF2": 673.0, "r²SCAN+rVV10": 548.0, "optB88-vdW": 673.0, "RPBE": 698.0}, {"member": "MoO2(acac)2", "note": "No temperature can be given in r²SCAN+rVV10 and RPBE. The precursor's carbon has no sink in the model's main runs, so any that stays shuts the face, and limits the growth by assumption. A lack of deposition by the precursor alone, or a window's upper end, is therefore no sign that it's stable. In the other limit, if its carbon can also become graphite with no barrier, which may be too easy, the precursor alone first goes on depositing at 625 °C in rev-vdW-DF2. Only bare C atoms and chains become graphite, so any other fragments can jam the face, and delay that by over 100 K. Near or below the simulated amounts of C*, DFT's layers rebuild the face or react, so their saturation is unsure, and a real face may go on reacting.", "rev-vdW-DF2": 898.0, "optB88-vdW": 898.0}], "agreement": {"margin": 25.0, "all methods but RPBE": {"on_each_member's_sign": {"agree": 6, "disagree": 0}, "on_each_pair's_order": {"agree": 9, "disagree": 0, "too_close_to_tell": 6}}, "all methods": {"on_each_member's_sign": {"agree": 6, "disagree": 0}, "on_each_pair's_order": {"agree": 9, "disagree": 0, "too_close_to_tell": 6}}, "optB88-vdW against rev-vdW-DF2": {"on_each_member's_sign": {"agree": 6, "disagree": 0}, "on_each_pair's_order": {"agree": 11, "disagree": 0, "too_close_to_tell": 4}, "mean_difference": 0.0, "mean_absolute_difference_as_percent_of_the_mean_size": 0.0, "mean_absolute_difference_in_changes_between_members_as_percent_of_their_mean_size": 0.0}, "r²SCAN+rVV10 against rev-vdW-DF2": {"on_each_member's_sign": {"agree": 4, "disagree": 0}, "on_each_pair's_order": {"agree": 3, "disagree": 0, "too_close_to_tell": 3}, "mean_difference": -12.5, "mean_absolute_difference_as_percent_of_the_mean_size": 7.8, "mean_absolute_difference_in_changes_between_members_as_percent_of_their_mean_size": 85.7}}}, {"quantity": "the width of the film's window of self-limited growth up to 400 °C, in K (25 for each temperature in it)", "methods_and_checks": ["Our own mean-field simulations of thermal ALD on one face of the film, every 25 °C from 50 to 650 °C, with rate constants from plane-wave DFT: rev-vdW-DF2's structures and vibrations, and each functional's single points. Doses are 10 Pa of the precursor for 2 s and 100 Pa of each co-reactant for 10 s. optB88-vdW is close kin to rev-vdW-DF2, and RPBE has no dispersion, which can give a molecule a false barrier to landing. The model has only the film's own surface and buries free carbon only where a quantity says so, so it can miss the decomposition that ends a real window. It assumes that by-products never return, so that an uphill cycle can run, that a dose of Si or B limits itself, and that just one layer of a compound film can react in a cycle, and mixes freely. It also assumes that H and a co-reactant's own species don't crowd the precursor's, though in DFT's layers they do. Many windows rest on that, so a note gives rev-vdW-DF2's value with shared crowding where it differs. Each cycle has its own list of steps, whose choice can change a carbon-bearing precursor's growth hundreds of times, and decide whether there is any. A full layer can jam, since a step's products need their whole size in it, which can give a false lack of growth. Growth can be very sensitive to those sizes: making one residue 7% smaller cut one cycle's a hundredfold, and giving fragments that differ only in H their own sizes, in place of one, moved some onsets by over 200 K, in several functionals alike. Growth counts as the film's where it's near its composition, the precursor doesn't go on depositing with its residues, and no one foreign solid stays favoured, with over one atom a nm² of its foreign elements on the face, through all the doses (in unlimited growth, the precursor's) of the last cycle, or of most of the last ones where they swing. One usually is after some dose, so a real film may be impure. Growth doesn't count as self-limited where a longer dose of the precursor, or of a co-reactant with Al or Zn, was found to raise the deposit steeply, to several layers. All four functionals put every checked deposition from a halide, a carbonyl or RuO4 too far uphill, by about half of its enthalpy's mean size, so a lack of growth, or etching, may be false even where they agree. This model missed our pass mark against published processes (70% of each outcome right, and temperatures within 50 K, better than guessing their median and 75% in order). So did an earlier version, whose cases guided its changes. It ran at its own doses, on flat faces, and is fitted to no case, but wasn't built blind to any. Growth counted, self-limited or not, at any temperature that the paper tried, unless one foreign solid stayed favoured. The figures are rev-vdW-DF2's. Its new cases are too few for a pass. Of 6 processes that grew the metal, it grew it in 3, but all of those are just old cases with one more dose. In 6 that grew an oxide or a nitride, it grew no metal, but nothing else either. For 7 precursors, its temperatures of decomposition were a mean 219 K from the published ones (42% of the absolute temperature; +162 K with its sign), or 120 K (23%; +40 K) if their carbon can become graphite, against 85 K for guessing their median. Many of the published ones are only upper bounds, and one is disputed. On the old cases, which are no test of the changes, it grew the metal in 19 of the 24 that did (RPBE in 4, and rev-vdW-DF2 in 2 if every adsorbate crowds every other), and wrongly in 3 of the 11 that didn't. It was off by 78 K (16%; +58 K) in 18 lowest reported temperatures of growth, against 47 K for guessing, and by 267 K (50%; +255 K) in 8 of decomposition, or 126 K (24%; +37 K) with graphite, against 86 K. Temperatures outside 50 to 650 °C count as those ends, and without graphite 9 of the 15 precursors didn't decompose below 650 °C. Most of the processes that grew the metal burn the ligands of Ru, Rh or Ir, and none confirms the model's growth from a chloride, or of a silicide or an aluminide. The model also missed our pass mark on published processes for Co, Cu, Ni, Pt, W and four nitrides, with no silicide or aluminide among them. They were listed beforehand, but the model was then changed after runs on closely related cycles, and a few weren't calculated. In rev-vdW-DF2 it grew the metal in 13 of 15 that did (7 if every adsorbate crowds every other, and 4 in RPBE), though two of those were only a Cu precursor's own decomposition. The count stayed at 13 until more of nitrogen's steps were added, which made it 14, but that came after these results had been seen, so the gain is no test. It grew the metal in just 2 of 12 more that had been set aside as poorer tests. It grew a conducting nitride in 2 of 10 that did, and only from 450 °C. Of 28 that gave an oxide, another nitride or nothing, it wrongly grew the conductor in 11 (4 with that crowding), and nothing in 14. With O₂ or O₃ as the only co-reactant, all 12 processes of Co, Cu, Ni and W really gave oxides, but it gave the metal in 7. It was off by a mean 122 K (23% of the absolute temperature; +89 K with its sign) in 11 lowest reported temperatures of growth, most of all on the nitrides, against 79 K for guessing their median. In 11 temperatures of decomposition, many only bounds and none on Cu or Ni, it was off by 264 K (51%; +264 K), or 135 K (26%; +84 K) with graphite, against 66 K. Those figures count as 650 °C the 2 that didn't grow below that, and the 7 that didn't decompose (1 with graphite)."], "members": [{"member": "Mo((CH3)3CN)2(N(CH3)2)2", "note": "The precursor's carbon has no sink in the model's main runs, so any that stays shuts the face, and limits the growth by assumption. A lack of deposition by the precursor alone, or a window's upper end, is therefore no sign that it's stable. In the other limit, if its carbon can also become graphite with no barrier, which may be too easy, the precursor alone first goes on depositing at 550 °C in rev-vdW-DF2. Only bare C atoms and chains become graphite, so any other fragments can jam the face, and delay that by over 100 K. Near or below the simulated amounts of C*, DFT's layers rebuild the face or react, so their saturation is unsure, and a real face may go on reacting.", "rev-vdW-DF2": 0.0, "r²SCAN+rVV10": 0.0, "optB88-vdW": 0.0, "RPBE": 0.0}, {"member": "Mo((CH3)3CN)2Cl2", "note": "The precursor's carbon has no sink in the model's main runs, so any that stays shuts the face, and limits the growth by assumption. A lack of deposition by the precursor alone, or a window's upper end, is therefore no sign that it's stable. In the other limit, if its carbon can also become graphite with no barrier, which may be too easy, the precursor alone first goes on depositing at 625 °C in rev-vdW-DF2. Only bare C atoms and chains become graphite, so any other fragments can jam the face, and delay that by over 100 K. Near or below the simulated amounts of C*, DFT's layers rebuild the face or react, so their saturation is unsure, and a real face may go on reacting.", "rev-vdW-DF2": 0.0, "r²SCAN+rVV10": 0.0, "optB88-vdW": 0.0, "RPBE": 0.0}, {"member": "Mo(N(CH3)2)4", "note": "The precursor's carbon has no sink in the model's main runs, so any that stays shuts the face, and limits the growth by assumption. A lack of deposition by the precursor alone, or a window's upper end, is therefore no sign that it's stable. In the other limit, if its carbon can also become graphite with no barrier, which may be too easy, the precursor alone first goes on depositing at 525 °C in rev-vdW-DF2. Only bare C atoms and chains become graphite, so any other fragments can jam the face, and delay that by over 100 K. Near or below the simulated amounts of C*, DFT's layers rebuild the face or react, so their saturation is unsure, and a real face may go on reacting.", "rev-vdW-DF2": 0.0, "r²SCAN+rVV10": 0.0, "optB88-vdW": 0.0, "RPBE": 0.0}, {"member": "Mo(acac)3", "note": "As the precursor lands, a ligand already lets go of much of its hold on the metal, so its binding includes that, and its first barriers aren't those of the whole molecule. Whether a search finds such a form is partly chance, and can make similar precursors' binding differ by over 2 eV. The precursor's carbon has no sink in the model's main runs, so any that stays shuts the face, and limits the growth by assumption. A lack of deposition by the precursor alone, or a window's upper end, is therefore no sign that it's stable. In the other limit, if its carbon can also become graphite with no barrier, which may be too easy, the precursor alone first goes on depositing at 625 °C in rev-vdW-DF2. Only bare C atoms and chains become graphite, so any other fragments can jam the face, and delay that by over 100 K.", "rev-vdW-DF2": 0.0, "r²SCAN+rVV10": 0.0, "optB88-vdW": 0.0, "RPBE": 0.0}, {"member": "MoBr4", "rev-vdW-DF2": 0.0, "r²SCAN+rVV10": 0.0, "optB88-vdW": 0.0, "RPBE": 0.0}, {"member": "MoCl4", "rev-vdW-DF2": 0.0, "r²SCAN+rVV10": 0.0, "optB88-vdW": 0.0, "RPBE": 0.0}, {"member": "MoCl5", "note": "MoCl4 leaves as fast as its vapour pressure in the model allows at 50 °C in optB88-vdW. That rate is an upper bound, and the pressure can be several powers of ten off, so any etching, onset or end of growth there is unsure.", "rev-vdW-DF2": 0.0, "r²SCAN+rVV10": 0.0, "optB88-vdW": 0.0, "RPBE": 0.0}, {"member": "MoCp2Cl2", "note": "As the precursor lands, a ligand already lets go of much of its hold on the metal, so its binding includes that, and its first barriers aren't those of the whole molecule. Whether a search finds such a form is partly chance, and can make similar precursors' binding differ by over 2 eV. The precursor's carbon has no sink in the model's main runs, so any that stays shuts the face, and limits the growth by assumption. A lack of deposition by the precursor alone, or a window's upper end, is therefore no sign that it's stable. In the other limit, if its carbon can also become graphite with no barrier, which may be too easy, the precursor alone first goes on depositing at 400 °C in rev-vdW-DF2. Only bare C atoms and chains become graphite, so any other fragments can jam the face, and delay that by over 100 K.", "rev-vdW-DF2": 0.0, "r²SCAN+rVV10": 0.0, "optB88-vdW": 0.0, "RPBE": 0.0}, {"member": "MoF5", "note": "MoF4 leaves as fast as its vapour pressure in the model allows at 100 °C in rev-vdW-DF2; 175 to 225 °C in r²SCAN+rVV10; 150 to 175 °C in optB88-vdW. That rate is an upper bound, and the pressure can be several powers of ten off, so any etching, onset or end of growth there is unsure.", "rev-vdW-DF2": 0.0, "r²SCAN+rVV10": 0.0, "optB88-vdW": 0.0, "RPBE": 0.0}, {"member": "MoF6", "rev-vdW-DF2": 0.0, "r²SCAN+rVV10": 0.0, "optB88-vdW": 0.0, "RPBE": 0.0}, {"member": "MoI4", "note": "MoI3 leaves as fast as its vapour pressure in the model allows at 400 to 425 °C in rev-vdW-DF2; 425 to 525 °C in r²SCAN+rVV10; 425 to 450 °C in optB88-vdW. That rate is an upper bound, and the pressure can be several powers of ten off, so any etching, onset or end of growth there is unsure. In rev-vdW-DF2 MoI4's dose is over 10,000 times its vapour pressure at 50 to 75 °C, so it would probably just condense there. The model doesn't let it, so any growth there may be false.", "rev-vdW-DF2": 0.0, "r²SCAN+rVV10": 0.0, "optB88-vdW": 0.0, "RPBE": 0.0}, {"member": "MoO2(acac)2", "note": "The precursor's carbon has no sink in the model's main runs, so any that stays shuts the face, and limits the growth by assumption. A lack of deposition by the precursor alone, or a window's upper end, is therefore no sign that it's stable. In the other limit, if its carbon can also become graphite with no barrier, which may be too easy, the precursor alone first goes on depositing at 625 °C in rev-vdW-DF2. Only bare C atoms and chains become graphite, so any other fragments can jam the face, and delay that by over 100 K. Near or below the simulated amounts of C*, DFT's layers rebuild the face or react, so their saturation is unsure, and a real face may go on reacting.", "rev-vdW-DF2": 0.0, "r²SCAN+rVV10": 0.0, "optB88-vdW": 0.0, "RPBE": 0.0}, {"member": "MoO2Br2", "note": "MoO2Br leaves as fast as its vapour pressure in the model allows at 500 °C in optB88-vdW. That rate is an upper bound, and the pressure can be several powers of ten off, so any etching, onset or end of growth there is unsure. Near or below the simulated amounts of O*, DFT's layers rebuild the face or react, so their saturation is unsure, and a real face may go on reacting.", "rev-vdW-DF2": 0.0, "r²SCAN+rVV10": 0.0, "optB88-vdW": 0.0, "RPBE": 0.0}, {"member": "MoO2Cl2", "note": "Near or below the simulated amounts of O*, DFT's layers rebuild the face or react, so their saturation is unsure, and a real face may go on reacting.", "rev-vdW-DF2": 0.0, "r²SCAN+rVV10": 0.0, "optB88-vdW": 0.0, "RPBE": 0.0}, {"member": "MoO2F2", "note": "AlF or AlF3 or MoO2F leaves as fast as its vapour pressure in the model allows at 475 to 575 °C in rev-vdW-DF2; 425 to 475 and 525 to 625 °C in r²SCAN+rVV10; 500 to 575 °C in optB88-vdW. That rate is an upper bound, and the pressure can be several powers of ten off, so any etching, onset or end of growth there is unsure. Near or below the simulated amounts of O*, DFT's layers rebuild the face or react, so their saturation is unsure, and a real face may go on reacting.", "rev-vdW-DF2": 0.0, "r²SCAN+rVV10": 0.0, "optB88-vdW": 0.0, "RPBE": 0.0}, {"member": "MoO2I2", "note": "MoO2I leaves as fast as its vapour pressure in the model allows at 500 °C in rev-vdW-DF2; 525 to 550 °C in optB88-vdW. That rate is an upper bound, and the pressure can be several powers of ten off, so any etching, onset or end of growth there is unsure. In rev-vdW-DF2 MoO2I2's dose is over 10,000 times its vapour pressure at 50 to 75 °C, so it would probably just condense there. The model doesn't let it, so any growth there may be false. Near or below the simulated amounts of C* and O*, DFT's layers rebuild the face or react, so their saturation is unsure, and a real face may go on reacting.", "rev-vdW-DF2": 0.0, "r²SCAN+rVV10": 0.0, "optB88-vdW": 0.0, "RPBE": 0.0}, {"member": "MoOCl3", "note": "MoCl3 or MoCl4 or MoOCl2 leaves as fast as its vapour pressure in the model allows at 50 to 150 and 350 to 375 °C in optB88-vdW. That rate is an upper bound, and the pressure can be several powers of ten off, so any etching, onset or end of growth there is unsure. At 150 °C in r²SCAN+rVV10 the cycles don't settle, but swing, and their mean is given. Such swings need the model's uniform layer, and may not be real.", "rev-vdW-DF2": 0.0, "r²SCAN+rVV10": 0.0, "optB88-vdW": 0.0, "RPBE": 0.0}, {"member": "MoOCl4", "note": "Near or below the simulated amounts of O*, DFT's layers rebuild the face or react, so their saturation is unsure, and a real face may go on reacting.", "rev-vdW-DF2": 0.0, "r²SCAN+rVV10": 0.0, "optB88-vdW": 0.0, "RPBE": 0.0}, {"member": "MoOF4", "note": "MoOF3 leaves as fast as its vapour pressure in the model allows at 175 °C in r²SCAN+rVV10. That rate is an upper bound, and the pressure can be several powers of ten off, so any etching, onset or end of growth there is unsure.", "rev-vdW-DF2": 0.0, "r²SCAN+rVV10": 0.0, "optB88-vdW": 0.0, "RPBE": 0.0}], "agreement": {"margin": 25.0, "all methods but RPBE": {"on_each_member's_sign": {"agree": 0, "disagree": 0, "too_close_to_tell": 19}, "on_each_pair's_order": {"agree": 0, "disagree": 0, "too_close_to_tell": 171}}, "all methods": {"on_each_member's_sign": {"agree": 0, "disagree": 0, "too_close_to_tell": 19}, "on_each_pair's_order": {"agree": 0, "disagree": 0, "too_close_to_tell": 171}}, "r²SCAN+rVV10 against rev-vdW-DF2": {"on_each_member's_sign": {"agree": 0, "disagree": 0, "too_close_to_tell": 19}, "on_each_pair's_order": {"agree": 0, "disagree": 0, "too_close_to_tell": 171}, "mean_difference": 0.0, "mean_absolute_difference_as_percent_of_the_mean_size": null, "mean_absolute_difference_in_changes_between_members_as_percent_of_their_mean_size": null}, "optB88-vdW against rev-vdW-DF2": {"on_each_member's_sign": {"agree": 0, "disagree": 0, "too_close_to_tell": 19}, "on_each_pair's_order": {"agree": 0, "disagree": 0, "too_close_to_tell": 171}, "mean_difference": 0.0, "mean_absolute_difference_as_percent_of_the_mean_size": null, "mean_absolute_difference_in_changes_between_members_as_percent_of_their_mean_size": null}, "RPBE against rev-vdW-DF2": {"on_each_member's_sign": {"agree": 0, "disagree": 0, "too_close_to_tell": 19}, "on_each_pair's_order": {"agree": 0, "disagree": 0, "too_close_to_tell": 171}, "mean_difference": 0.0, "mean_absolute_difference_as_percent_of_the_mean_size": null, "mean_absolute_difference_in_changes_between_members_as_percent_of_their_mean_size": null}}}]}